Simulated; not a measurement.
{"capacitor": "A film of wurtzite GaN (0001), 8 cation planes thick, at the polar bulk's lattice, between N-ended NbN(111) electrodes", "model": "It's a periodic stack at 0 K, which starts as one domain with abrupt, coherent interfaces, though the search may move their outermost anions. One slab of the electrode joins the film's top to the next image's bottom, which shorts the capacitor. The cell's area is 8.8 Å², each plane has 1 of the film's cations, and the electrodes are strained onto it. Unless a change is named, the film starts stoichiometric, in whole bilayers. Polarisation is counted from the flat, layered form's, so it points to the metal-polar face.", "method": "Plane-wave PAW DFT in VASP 6.6.1 at 520 eV, with 16 irreducible k-points, Gaussian smearing of 0.15 eV and no spin. For each face the learned potential PET-MAD proposed structures, from a basin-hopping search of the registry and the outermost atoms' places, at one orientation of the electrode. Where it found several low ones, they were ranked by three DFT steps each, in a film of 6 cation planes whose middle was held as in the bulk. The whole stack's atoms and its third cell vector were then relaxed in r²SCAN+rVV10, with PET-MAD proposing the steps. Every other method is a single point on that structure. A barrier is the distance from the Fermi level to the film's band edge, extrapolated to its outermost cations along the straight line of the electrostatic potential at its middle's atoms, whose slope is the field. In a polar (001) fluorite that line is fitted with a tail from each face, which falls to 31% a plane, so its field is the one that the middle would have without the faces' distortions. r²SCAN+rVV10's edges are those of a crystal that repeats the film's middle, on a Γ-centred mesh and without spin–orbit coupling. Each other method's edges are those, moved by its difference from r²SCAN+rVV10 in the bulk. r²SCAN+rVV10, PBEsol, LDA and RPBE, whose gaps are too small, are each self-consistent in the whole stack. The values with HSE06's edges keep r²SCAN+rVV10's potential and Fermi level in the stack. Here HSE06 is also self-consistent in the whole stack, electrode included, on a coarser mesh of 5 irreducible k-points. Its difference from r²SCAN+rVV10 on that mesh is added to r²SCAN+rVV10's values on the usual one. A hybrid isn't reliable in metals, so neither HSE06 value is a reference for the other. As a second code, Quantum ESPRESSO 7.5 repeats PBEsol on the same structure and k-points, with PseudoDojo's norm-conserving pseudopotentials at 84 Ry.", "known_errors": "These ideal interfaces miss our marks against measured ones, which are rough, oxidised and full of defects. Our 52 barriers with HSE06's edges are a mean of 0.6 eV (28%) off, counting three that we couldn't calculate as wholly wrong, and their changes between electrodes 0.47 eV (94%), with 71% of signs right. In GaN the Fermi level always came out too near the valence band, by up to 1.2 eV. In our own tests, HSE06 in the whole stack differed from its edges alone by a mean of 0.15 eV, and by up to 0.7 (25%). An electrode twice as thick moved two stacks' barriers by up to 0.07 eV (3%), and Quantum ESPRESSO matched VASP's PBEsol barriers to a mean of 0.01 eV (under 1%). Faces of nearly the same energy can have very different barriers, and the search can miss a lower one. Between HfO₂, Hf₀.₅Zr₀.₅O₂ and ZrO₂ on one electrode, beyond the usual shift between those films, 30% of the barriers differed by over 0.25 eV (14% of their mean), and the worst by 2.5 eV, which can reverse the change on switching. So such a difference may come from the face that was found, and not from the film or electrode.", "numerical_checks": "The relaxation took 4 DFT points, and left a largest force of 0.022 eV/Å. A single point with spin ended with no moment over 0.05 µB. A finer k-mesh moves PBEsol's barriers by up to 0.007 eV (0.4% of its gap), and the voltage across the film from -0.348 to -0.338 V (by 3%).", "doubts": ["Some of these results are doubtful; see the notes after them."], "the_film's_bulk": {"lattice": "stress-free", "atoms_in_its_cell": 4, "that_cell's_r²SCAN+rVV10_edges_A": [3.181, 3.181, 5.181], "angles_deg": [90.0, 90.0, 120.0], "gaps_eV": {"r²SCAN+rVV10": 2.32, "PBEsol": 1.91, "LDA": 1.96, "RPBE": 2.01, "TASK": 3.0, "HSE06": 3.25}, "the_polar_phase's_r²SCAN+rVV10_polarisation_across_the_film_uC_per_cm2": 133.9, "its_PBEsol_optical_permittivity": 5.9}, "the_electrodes": {"crystal": "rock-salt NbN", "face": "N-ended NbN(111)", "r²SCAN+rVV10_bulk_a_b_c_A": [4.403, 4.403, 4.403], "principal_strains_to_fit_the_film_percent": [2.2, 2.2], "atomic_planes": 7, "atoms_in_its_first_plane": {"N": 1}}, "outcome_polarised_upwards": "It stays polar, with 99% of the bulk's polarisation across its middle.", "barriers_at_the_bottom_and_top_eV": {"HSE06's edges on r²SCAN+rVV10's line-up": {"for_electrons": [1.9, 1.46], "for_holes": [1.37, 1.81]}, "r²SCAN+rVV10": {"for_electrons": [1.52, 1.09], "for_holes": [0.81, 1.24]}, "PBEsol": {"for_electrons": [1.23, 0.89], "for_holes": [0.69, 1.04]}, "LDA": {"for_electrons": [1.3, 0.95], "for_holes": [0.68, 1.04]}, "RPBE": {"for_electrons": [1.3, 0.94], "for_holes": [0.73, 1.09]}, "HSE06 in the whole stack": {"for_electrons": [1.85, 1.42], "for_holes": [1.42, 1.85]}, "PBEsol in Quantum ESPRESSO": {"for_electrons": [1.24, 0.88], "for_holes": [0.7, 1.06]}}, "upward_field_in_the_film_MV_per_cm": {"r²SCAN+rVV10": -2.4, "PBEsol": -1.9, "LDA": -2.0, "RPBE": -2.0, "HSE06 in the whole stack": -2.4, "PBEsol in Quantum ESPRESSO": -2.0}, "barriers_on_the_coarser_mesh_eV": {"r²SCAN+rVV10": {"for_electrons": [1.13, 0.93], "for_holes": [1.2, 1.4]}, "HSE06": {"for_electrons": [1.45, 1.26], "for_holes": [1.82, 2.01]}}, "notes_on_the_results": {"doubts": ["The coarser k-mesh moves r²SCAN+rVV10's barriers by up to 0.39 eV (17% of its gap), so HSE06's difference from it there may not carry over to the usual one."]}, "run_times": ["search for an interface's structure with the learned potential PET-MAD, 2 runs (15 atoms): 104 to 120 s each on 32 vCPUs (AMD EPYC).", "first relaxation of a capacitor with the learned potential PET-MAD, 6 runs (19 to 23 atoms): 15 to 20 s each on 8 vCPUs (AMD EPYC).", "PBEsol single points of a capacitor, and of a crystal that repeats its film's middle, in Quantum ESPRESSO (23 atoms): 132 s on 32 vCPUs (Intel Xeon)."]}